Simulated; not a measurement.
{"property": "local vibrational modes of a defect", "host": "crystalline InGaZnO₄, with Ga and Zn ordered in rows", "formula": "InGaZnO4", "defect": "an interstitial O", "symbol": "O_i", "charge": "0", "space_group_of_the_host": "P2/m", "series": ["Local modes of an interstitial atom in crystalline InGaZnO₄, with Ga and Zn ordered in rows", "Local modes of O_i in crystalline InGaZnO₄, with Ga and Zn ordered in rows, by charge", "Local modes of O_i(0) across hosts"], "method": "Every value is calculated by DFT, and not measured, in the plane-wave PAW program VASP 6.6.1, and is in the meta-GGA r²SCAN unless it's under another method's name. The cell has 84 sites, on the lattice of r²SCAN in our DFT code, with one mean-value k-point, a cutoff of 500 eV and the PAW files Ga_d_GW, In_d, O_GW_new and Zn_GW. Each run began with a rough one in PBEsol. The form and spin that it starts from were the lowest at this charge in HSE06, in a search of many sites, shapes and spins in our DFT code, on an earlier build, in which this charge is stable for some Fermi levels. That leaves out states whose carrier spreads into the host's bands. Such a search misses a lower form in about 4% of cases. r²SCAN relaxed that start, and moved the light atom (O#1) by ±0.02 Å along three axes. The other force constants began as the perfect supercell's in r²SCAN, with guessed springs for new bonds. Those that a local mode needs were then calculated, by further moves along it, until at least 95% of it lay along calculated moves. That analysis is by our own code. To compare methods, the screened hybrid HSE06 and the GGAs PBEsol and RPBE were each set to relax the defect in that cell, and to move it there along the highest of those modes, up to three (only the highest of a degenerate set), allowing for a small change in their shape. All keep that one lattice. Each method's own would change its values. There is no dispersion term, spin–orbit coupling, temperature or zero-point expansion of the lattice.", "lab_check": "For modes of heavier atoms, r²SCAN passed a check against 45 measured lines in semiconductors, with none in an oxide. It found no mode for one. Its harmonic values of the rest were 2.0% off on average and 9% at worst, and its changes between defects in one host were 8% off, with the right sign in 269 of the 270 that were over 3%. HSE06 was about 2% off, and PBEsol and RPBE 3 to 4% too low. Over both H and heavier atoms, 45 isotope shifts were 4.6% off. Most of the measured lines were read in abstracts, reviews and tables, and no mode in a gap of the host's bands was among them.", "known_error": "In 95 defects in oxides, nitrides and other crystals with wide gaps, a cell of about twice this size changed local modes by 0.5% on average and 2.6% at most, but for one that relaxed otherwise. A 2×2×2 k-mesh changed those of about 120 defects by 0.2% on average and 3% at most. Harder PAW files at 950 eV changed 115 defects' modes by 0.5% on average and 7% at most. Moving every atom changed three defects' by at most 0.2%. A mode near a band's edge can count as local in one cell and not in another, and one can be missed if it's weakly localised, above all in a gap, or if it lies mostly on a displaced neighbour. Under 1,000 cm⁻¹ HSE06's values, which come from its forces, are now and then rough. ", "definitions": "A local mode here lies outside the perfect crystal's phonon bands (over 1% above their top, or in a gap and 2.5% clear of them), and has at least 30% of its kinetic energy on the light atoms and their neighbours. The defect's other atoms may have modes of their own, which are given apart, and only where they were calculated and lie over 2% above the bands. The point group is that of the atoms within about 3 Å of the defect, to 0.05 Å. Modes that it makes degenerate are given as one, at their mean, since the cell's shape and its k-points can split them, and can lower the point group too. Wavenumbers are harmonic unless they're called anharmonic, and are for each element's commonest isotope. Whether a mode shows in infrared absorption or Raman scattering isn't calculated. A light atom's force constants and own wavenumbers are with every other atom held, along its three principal axes, and aren't lines of a spectrum. Its quartiles are those of the wavenumbers among which its kinetic energy along that axis is shared once all atoms move. Inside the host's bands these are rough, since they rest mostly on the perfect crystal's force constants, and are no sharp lines. A small v is a vacancy.", "structure_in_r²SCAN": {"shape": "One O lies 0.76 Å from a 4-fold site of O, with 1 O at 1.45 Å, 1 Ga at 1.89 Å and 1 In at 2.17 Å.", "point_group": "C1, but within 0.15 Å of Cs", "atoms_Å": {"O#1": "0.000 0.000 0.000", "O#2": "1.167 0.665 -0.538", "Ga#3": "0.479 0.269 1.811", "In#4": "-1.200 -0.707 -1.661"}, "largest_force_left_eV/Å": 0.005}, "electrons_in_r²SCAN": {"net_spin_μB": 0, "least_gap_within_one_spin_at_the_k_point_eV": 2.93, "energies_of_other_net_spins_above_it_unrelaxed_eV": {"2 μB": 2.94}}, "top_of_the_host's_phonon_bands_in_r²SCAN": "697 cm⁻¹, from the force constants of a perfect cell of 168 sites. Those lack the long-range field of the longest longitudinal optical waves, which may lie higher, or in a gap. Without that field a gap among the optical bands can also close, and a mode in it then isn't listed.", "local_modes": [{"r²SCAN_wavenumber_cm⁻¹": 993, "degeneracy": 1, "lies": "42% above the host's phonon bands", "motion": "It mainly stretches O#2–O#1.", "shares_of_its_kinetic_energy": {"O#2": 0.54, "O#1": 0.46}, "moves_for_a_longest_of_1": {"O#1": "-0.74 -0.42 0.35", "O#2": "0.76 0.43 -0.48"}, "changes_of_bonds_with_those_moves": {"O#1–O#2": 1.92, "O#1–In#4": -0.28}, "isotopes_in_r²SCAN": [{"change": "¹⁸O in place of ¹⁶O at O#1", "wavenumber_cm⁻¹": 967, "shift_cm⁻¹": -25.5}, {"change": "¹⁸O in place of ¹⁶O at O#2", "wavenumber_cm⁻¹": 963, "shift_cm⁻¹": -29.9}], "by_method_cm⁻¹": {"r²SCAN": 993, "HSE06": 1081, "PBEsol": 976, "RPBE": 957}, "methods'_range_as_%_of_their_mean": 12.4}], "light_atoms_in_r²SCAN": [{"atom": "O#1", "neighbours_Å": {"O#2": 1.447, "Ga#3": 1.892, "In#4": 2.168}, "principal_axes": [{"axis": "-0.80 -0.45 0.40", "force_constant_eV/Å²": 30.4, "own_wavenumber_cm⁻¹": 718, "quartiles_cm⁻¹": [270, 500, 990]}, {"axis": "0.35 0.20 0.92", "force_constant_eV/Å²": 21.0, "own_wavenumber_cm⁻¹": 598, "quartiles_cm⁻¹": [570, 620, 670]}, {"axis": "-0.50 0.87 0.00", "force_constant_eV/Å²": 2.05, "own_wavenumber_cm⁻¹": 187, "quartiles_cm⁻¹": [150, 160, 170]}]}], "bonds_by_method_Å": {"O#1–O#2": {"r²SCAN": 1.447, "HSE06": 1.418, "PBEsol": 1.442, "RPBE": 1.458}}, "host_crystal": {"primitive_cell_Å": ["6.6346 0.0248 0.0275", "-1.6479 2.8543 0.0000", "1.6985 0.9806 8.6074"], "supercell_matrices": {"84 sites": [[1, 2, -1], [0, -2, -1], [-1, 2, 0]]}}, "run_times": ["r²SCAN relaxation, force constants and local modes, in VASP, in the small cell (85 atoms): 2,702 s on 16 vCPUs (AMD EPYC).", "HSE06 relaxation and displacements, in VASP, in the small cell (85 atoms): 2,748 s on 32 vCPUs (Intel Xeon).", "PBEsol relaxation and displacements, in VASP, in the small cell (85 atoms): 514 s on 16 vCPUs (AMD EPYC).", "RPBE relaxation and displacements, in VASP, in the small cell (85 atoms): 1,118 s on 16 vCPUs (AMD EPYC).", "r²SCAN single point at another spin, in VASP, in the small cell (85 atoms): 377 s on 16 vCPUs (AMD EPYC)."]}